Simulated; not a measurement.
{"title": "Diffusion of Cr through NbSi₂, as an interstitial", "series": ["Cr in silicides, between the sites", "Guests in NbSi₂, between the sites"], "method": "Plane-wave PAW DFT in our DFT code, in a neutral periodic cell of the ideal crystal, of fixed size, at 0 K, with no zero-point energy or spin–orbit coupling. The learned potential PET-OMat-S 1.0 proposed starting structures, and gives none of the values. r²SCAN relaxed them with quicker settings: a 2×2×2 k-mesh, a smearing of 0.2 eV, coarser grids, larger cores for a host's late metals, and plane waves that fade out around 390 eV. r²SCAN's energies are single points at those structures, on a 5×5×5 mesh (interpolated from a coarser one) with that cutoff at 510 eV and a search for lower electronic and magnetic states, and are extrapolated from a smearing of 0.1 eV to none. PBEsol, RPBE and optB86b-vdW gave single points on the coarse mesh, with spin only where r²SCAN has moments and with those structures stretched to each one's own lattice, and take r²SCAN's correction for the mesh.", "search": "The potential found 11 forms and tried 31 paths between them. r²SCAN then made 13 relaxations, screened the saddles that could matter by single points, and made 7 climbing-image elastic bands, from bent starts. No saddle's vibrations were calculated. The search lets the guest push out a host atom that stays near, but adds no other defect to the ideal crystal. This is diffusion through the perfect lattice, while in a real film grain boundaries are often much faster.", "definitions": "The migration barrier is the highest saddle of the lowest path found on which the guest can travel without end, over the defect's lowest form. The highest saddle over the guest's own element is the solution energy plus the barrier. The guest comes from body-centred cubic Cr, begun antiferromagnetic, whose atoms' moments, in μB, are 2.5 in r²SCAN, 0.0 in PBEsol, 1.4 in RPBE and 0.8 in optB86b-vdW. A relaxation volume is by how much the defect would swell the crystal at a fixed shape (which the bulk modulus also assumes), and directions are on the conventional cell's three axes.", "known_errors": "Interstitials' barriers in compounds haven't been checked against measurements. In tests, a final mesh 1.6 times as dense moved 9 barriers by 0.01 eV on average (0.4% of their size, and 0.03 eV at most), and 21 vacancies' formation energies by 0.03 eV on average (1.4% of their size, and 0.13 eV at most). Cells of twice the size moved 14 barriers by 0.09 eV on average (3.0% of their size, and 0.39 eV at most), and 12 vacancies' formation energies by 0.07 eV on average (2.3% of their size, and 0.29 eV at most). VASP in our DFT code's place moved 7 barriers by 0.01 eV on average (0.3% of their size, and 0.02 eV at most), and 4 vacancies' formation energies by 0.01 eV on average (0.3% of their size, and 0.02 eV at most). The search can miss a lower path or form. Of 53 routes that a test searched again, twice as hard and with other potentials, 4 ended with a saddle or a resting form over 0.1 eV lower, and 2 with one that much higher, by up to 23% of the barrier. ", "host": {"name": "NbSi₂", "structure": "CrSi₂ type", "space_group": "P6_222 (180)", "r²SCAN lattice constants, Å": [4.795, 4.795, 6.582], "r²SCAN bulk modulus, GPa": 185, "supercell": "162 sites, at least 13.16 Å from their images", "formation energy, eV per atom": {"r²SCAN": -0.53, "PBEsol": -0.66, "RPBE": -0.53, "optB86b-vdW": -0.53}, "r²SCAN mean Bader charges, e": {"Nb": 0.9, "Si": -0.45}, "r²SCAN chemical potentials, in eV from the pure elements'": {"Nb-rich": {"Nb": 0.0, "Si": -0.8}, "Si-rich": {"Nb": -1.6, "Si": 0.0}}}, "values": {"migration barrier, eV": {"r²SCAN": 1.77, "PBEsol": 1.67, "RPBE": 1.63, "optB86b-vdW": 1.64}, "solution energy, eV": {"r²SCAN": 2.96, "PBEsol": 2.81, "RPBE": 2.67, "optB86b-vdW": 2.62}, "highest saddle over the guest's own element, eV": {"r²SCAN": 4.73, "PBEsol": 4.48, "RPBE": 4.3, "optB86b-vdW": 4.27}, "directions": "That barrier is for travel along [0 0 1] or any equivalent.", "migration barrier in all three dimensions, eV": {"r²SCAN": 1.81, "PBEsol": 1.82, "RPBE": 1.77, "optB86b-vdW": 1.84}, "agreement": "r²SCAN, PBEsol, RPBE and optB86b-vdW put the migration barrier from 1.63 to 1.77 eV, a spread of 8% of r²SCAN's value."}, "rates": {"about": "Each is log₁₀ of a rate in s⁻¹, as ν exp(−E/kT) with that functional's energy. ν is 6.2 THz, the frequency in a sine-shaped well of the limiting hop's r²SCAN height, length and mass. That leaves out the entropy and the number of equivalent hops, which can add two or more decades, and an error of 0.1 eV is 0.75 decades at 400 °C.", "one interstitial's passages over the highest saddle": {"100 °C": {"r²SCAN": -11.1, "PBEsol": -9.7, "RPBE": -9.2, "optB86b-vdW": -9.4}, "400 °C": {"r²SCAN": -0.5, "PBEsol": 0.3, "RPBE": 0.6, "optB86b-vdW": 0.5}, "800 °C": {"r²SCAN": 4.5, "PBEsol": 5.0, "RPBE": 5.1, "optB86b-vdW": 5.1}}}, "the lowest form, in r²SCAN": {"form": "The guest lies off the sites, 1.74 Å from the nearest.", "guest's nearest atoms' distances, Å": {"Si": [2.15, 2.15, 2.19, 2.19], "Nb": [2.53, 2.53, 2.79, 2.79]}, "guest's Bader charge, e": -0.5, "guest's Bader volume, Å³": 11.8, "guest's moment, μB": 0.0, "relaxation volume, Å³": 16.4, "atoms around the guest (x y z from it, Å)": "Si 1.61 0.54 -1.32; Si -1.61 0.54 1.33; Si -1.48 -0.99 -1.28; Si 1.48 -0.99 1.28; Nb -1.26 1.92 -1.06; Nb 1.26 1.92 1.06; Nb 1.24 -2.25 -1.08; Nb -1.24 -2.25 1.08; Nb 0.01 -0.16 -3.26; Nb -0.01 -0.16 3.26"}, "the highest saddle, in r²SCAN": {"on a hop in which": "the guest moves 1.1 Å", "guest's nearest atoms' distances, Å": {"Si": [2.13, 2.15, 2.19, 2.26], "Nb": [2.42, 2.68]}, "guest's Bader charge, e": -0.35, "guest's Bader volume, Å³": 11.7, "guest's moment, μB": 0.31, "relaxation volume, Å³": 19.7, "atoms around the guest (x y z from it, Å)": "Si 0.24 -1.86 -1.01; Si -1.23 0.69 1.63; Si 0.68 1.75 -1.12; Si 1.53 -0.72 1.50; Nb -2.28 -0.08 -0.79; Nb -0.97 -2.09 1.37; Nb 2.64 -0.07 -0.85; Nb 1.40 2.03 1.38; Si -0.88 -0.70 -2.98; Si 1.38 0.53 -3.10"}, "path": {"about": "Energies here are r²SCAN's with the quicker settings, over form A, which is the lowest with the final ones. These hops can be repeated without end, and each round advances the guest by 2.19 Å along [0 0 1] on average.", "forms": {"A": {"energy, eV": 0.0, "form": "The guest lies off the sites, 1.74 Å from the nearest."}, "B": {"energy, eV": 1.28, "form": "The guest lies off the sites, 1.32 Å from the nearest. Empty or shared sites: Si (1.3 Å from the guest), Si (1.3 Å from the guest). An atom of Si lies off the sites, 2.12 Å from the guest. An atom of Si lies off the sites, 2.12 Å from the guest."}, "C": {"energy, eV": 1.61, "form": "The guest lies off the sites, 1.65 Å from the nearest."}}, "hops": [{"from": "B", "to": "C", "in which": "the guest moves 1.1 Å", "top, eV": 1.75}, {"from": "C", "to": "B", "in which": "the guest moves 1.1 Å", "top, eV": 1.75}]}, "run_times": ["r²SCAN relaxation of the perfect supercell, in our DFT code (162 atoms): 75 s on 16 vCPUs (AMD EPYC).", "r²SCAN single points at the full cutoff, on the fine mesh with a search for lower electronic states, and on the coarse mesh, in our DFT code, 4 runs (162 to 163 atoms): 33 to 59 s each on one H100.", "single points in PBEsol, RPBE, optB86b-vdW, in our DFT code, 2 runs (162 to 163 atoms): 11 to 75 s each on one H100.", "relaxations of a reference crystal or molecule in each functional, in our DFT code, 8 runs (1 to 9 atoms): 6 to 70 s each on 8 vCPUs (AMD EPYC, AMD EPYC 9755).", "a search for forms and paths with the learned potential PET-OMat-S 1.0, which only proposes structures (163 atoms): 919 s on 8 vCPUs (AMD EPYC).", "a stretch of the search for the lowest path, which is many r²SCAN relaxations and elastic bands, in our DFT code (163 atoms): 1,044 s on one H100."]}